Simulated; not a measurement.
{"material": "P6₃22 BaAl₂O₄(0001) on P2₁/m HfSe₃(001)", "family": "junctions of semiconductors and insulators", "design": {"substrate": "HfSe3", "film": "BaAl2O4", "fit": 1}, "method": "One abrupt interface between two stoichiometric slabs in vacuum, at 0 K, with the film strained to the substrate. Indices are on the axes of each space group's standard setting. Each crystal was relaxed beforehand in r²SCAN+rVV10 in VASP. The learned potential PET-MAD ranked its faces and endings, and with D3 chose the arrangement, and but for magnetic metals and some other magnets set the film's thinning and inner displacements and each slab's far face, which DFT holds as they are. r²SCAN+rVV10 in our DFT code (PAW, 480 eV, dipole correction) relaxed up to 6 Å on each side of the interface, and the same atoms of each slab alone, for up to three pairs of endings. The values are those of the pair with the highest work of separation less the cost of its two cuts, which is the potential's less what the bare slabs gain in DFT. Band edges are those of the unstrained bulk crystals in HSE06, plus any spin–orbit shift from r²SCAN in VASP, lined up by the atoms' potentials in each slab's middle, and followed to the interface along any field there.", "check_against_measurements": {"summary": "The valence offsets were compared with published measurements on 103 pairs, whatever face was measured, and the conduction offsets on 40, many of them derived from measured gaps. They were 0.91 and 0.93 eV off (root mean square). Half of the valence offsets were within 0.38 eV, but 19 missed by over 1 eV, and the worst by 3.9 eV. Sorted afterwards, those with a face that is said to be made neutral by a partly filled plane, or with a warning of a field, did no better than predicting no change, and those with a gap of over 6 eV were about 1.2 eV off. The work and the dipole are unchecked. About a fifth of the library was added after this comparison: most of its magnets, ordered alloys and semimetals, every crystal of over 24 atoms, and those with Pr, Nd or a noble gas.", "properties": {"valence offset": {"bar": "missed, with a mean error in a change of 0.92 eV, against a bar of 0.35 and 1.76 for predicting no change", "least_change_taken_as_resolved": "0.95 eV"}, "conduction offset": {"bar": "missed, with a mean error in a change of 0.70 eV, against a bar of 0.35 and 1.42 for predicting no change", "least_change_taken_as_resolved": "0.95 eV"}}}, "warnings": ["Nothing tests how far the two crystals would react in time, or whether this interface could be grown. Other faces, endings or oxygen contents can give very different values."], "substrate": {"formula": "HfSe3", "space_group": "P2_1/m", "lattice_lengths_A": [5.377, 3.723, 9.495], "face": "(001)", "cells_in_the_ending": 1, "outer_planes_before_relaxing": "Se₂, Hf at 1.6 Å, Se at 2.6 Å", "on_the_relaxed_bare_face": "each element's outermost atom lies at a depth of 0.0 Å for Se and 1.6 Å for Hf", "hse06_gap_eV": 0.83, "r2scan_rvv10_gap_without_spin_orbit_coupling_eV": 0.45, "spin_orbit_coupling_included": true, "bare_ionisation_energy_eV": 5.64, "bare_electron_affinity_eV": 4.82}, "film": {"formula": "BaAl2O4", "space_group": "P6_322", "lattice_lengths_A": [5.183, 5.183, 8.867], "face": "(0001)", "cells_in_the_ending": 1, "outer_planes_before_relaxing": "Al, O₃ at 0.5 Å, Al at 1.0 Å, BaO at 2.7 Å", "on_the_relaxed_bare_face": "each element's outermost atom lies at a depth of 0.0 Å for Al, 0.0 Å for O and 2.3 Å for Ba", "note": "The lattice lengths are the unstrained crystal's, and the bare levels the strained film's.", "hse06_gap_eV": 5.63, "r2scan_rvv10_gap_without_spin_orbit_coupling_eV": 4.43, "spin_orbit_coupling_included": true, "bare_ionisation_energy_eV": 7.37, "bare_electron_affinity_eV": 1.73}, "fit": "4 cells of BaAl₂O₄(0001) on 5 of HfSe₃(001), with [11-20] along [100], in 100.1 Å² and 260 atoms; the film is strained by +3.7% and +3.7% in the plane and −1.6% along its normal", "values": {"valence_offset_eV": -1.13, "conduction_offset_eV": 3.68, "work_of_separation_J_per_m2": 0.38, "shortest_distance_across_A": 2.73, "interface_dipole_eV": 0.59, "alignment": "straddling (type I), with the lower conduction edge in HfSe₃ and the higher valence edge in HfSe₃"}, "standard_errors": {}, "definitions": {"valence_offset_eV": "The film's valence edge less the substrate's.", "conduction_offset_eV": "The film's conduction edge less the substrate's.", "work_of_separation_J_per_m2": "The energy to part the interface into two relaxed slabs, with the film still strained.", "shortest_distance_across_A": "The shortest distance between an atom of the substrate and one of the film.", "interface_dipole_eV": "How far joining raises the film's levels against the substrate's, from where a common vacuum level puts them."}, "search": ["the learned potential PET-MAD, with D3's dispersion, relaxed 32 placings of 2 pairs of endings, and has a work of separation of 0.50 J/m² for this one", "HfSe₃ ends, before relaxing and in one cell of its face, in Se₂, Hf at 1.6 Å, Se at 2.6 Å", "BaAl₂O₄ ends, before relaxing and in one cell of its face, in Al, O₃ at 0.5 Å, Al at 1.0 Å, BaO at 2.7 Å", "BaAl₂O₄ is chiral, and the search may have laid it in either hand"], "other_endings": ["in the same DFT with BaAl₂O₄ ending in BaO, Al at 1.7 Å, O₃ at 2.2 Å, Al at 2.7 Å, which ranks 0.06 J/m² behind: valence offset −1.27 eV, conduction offset +3.54 eV, dipole −0.49 eV and work of separation 0.29 J/m², with a bare ionisation energy of 6.42 eV for BaAl₂O₄ and O–Se nearest across (its joined cell's furthest atom, of O, moved 0.50 Å; less sure, for an unsettled relaxation)"], "bonding": "shortest distance across 2.73 Å (Al–Se, the film's atom first); contacts within 1.17 times their covalent radii and 0.7 Å of both atoms' shortest: Al–Se 2.0 per nm² at 2.73–2.77 Å", "structure": {"cell_A": [[0.0, 5.377, 0.0], [-18.615, 0.0, 0.0], [0.0, 0.0, 61.44]], "symbols": "Se Se Hf Se Se Hf Se Se Se Se Hf Se Se Hf Se Se Se Se Hf Se Se Hf Se Se Se Se Hf Se Se Hf Se Se Se Se Hf Se Se Hf Se Se Se Se Hf Se Se Hf Se Se Se Se Hf Se Se Hf Se Se Se Se Hf Se Se Hf Se Se Se Se Hf Se Se Hf Se Se Se Se Hf Se Se Hf Se Se Se Se Hf Se Se Hf Se Se Se Se Hf Se Se Hf Se Se Se Se Hf Se Se Hf Se Se Se Se Hf Se Se Hf Se Se Se Se Hf Se Se Hf Se Se Ba O Al O O O Al Ba O Al O O O Al Ba O Al O O O Al Ba O Al O O O Al Ba O Al O O O Al Ba O Al O O O Al Ba O Al O O O Al Ba O Al O O O Al Ba O Al O O O Al Ba O Al O O O Al Ba O Al O O O Al Ba O Al O O O Al Ba O Al O O O Al Ba O Al O O O Al Ba O Al O O O Al Ba O Al O O O Al Ba O Al O O O Al Ba O Al O O O Al Ba O Al O O O Al Ba O Al O O O Al", "substrate_atoms": 120, "positions_from_the_learned_potential_A": [[-13.96, 5.16, 6.86], [-13.97, 2.14, 6.88], [-12.1, 0.96, 8.48], [-12.1, 3.65, 9.47], [-13.96, 0.96, 10.45], [-13.96, 3.65, 11.44], [-12.1, 2.45, 13.03], [-12.1, 4.82, 13.07], [-13.96, 1.01, 16.28], [-13.96, 3.38, 16.31], [-12.1, 2.18, 17.91], [-12.1, 4.88, 18.88], [-13.96, 2.18, 19.87], [-13.96, 4.88, 20.85], [-12.1, 3.68, 22.45], [-12.1, 0.67, 22.48], [-13.96, 2.24, 25.69], [-13.96, 4.61, 25.72], [-12.1, 3.42, 27.32], [-12.12, 0.75, 28.33], [-13.95, 3.42, 29.29], [-14.02, 0.75, 30.33], [-12.1, 4.92, 31.82], [-12.04, 1.9, 31.92], [-10.24, 5.16, 6.86], [-10.24, 2.14, 6.88], [-8.38, 0.96, 8.48], [-8.38, 3.65, 9.47], [-10.24, 0.96, 10.45], [-10.24, 3.65, 11.44], [-8.38, 2.45, 13.03], [-8.38, 4.82, 13.07], [-10.24, 1.01, 16.28], [-10.24, 3.38, 16.31], [-8.38, 2.18, 17.91], [-8.38, 4.88, 18.88], [-10.24, 2.18, 19.87], [-10.24, 4.88, 20.85], [-8.38, 3.68, 22.45], [-8.38, 0.67, 22.48], [-10.24, 2.24, 25.69], [-10.24, 4.61, 25.72], [-8.38, 3.42, 27.32], [-8.37, 0.71, 28.29], [-10.22, 3.4, 29.3], [-10.22, 0.69, 30.25], [-8.22, 4.94, 31.97], [-8.4, 1.9, 31.79], [-6.51, 5.16, 6.86], [-6.52, 2.14, 6.88], [-4.66, 0.96, 8.48], [-4.65, 3.65, 9.47], [-6.52, 0.96, 10.45], [-6.52, 3.65, 11.44], [-4.65, 2.45, 13.03], [-4.65, 4.82, 13.07], [-6.52, 1.01, 16.28], [-6.52, 3.38, 16.31], [-4.65, 2.18, 17.91], [-4.65, 4.88, 18.88], [-6.52, 2.18, 19.87], [-6.52, 4.88, 20.85], [-4.65, 3.68, 22.45], [-4.65, 0.67, 22.48], [-6.52, 2.24, 25.69], [-6.52, 4.61, 25.72], [-4.65, 3.42, 27.32], [-4.64, 0.73, 28.27], [-6.51, 3.4, 29.28], [-6.48, 0.71, 30.24], [-4.58, 4.86, 31.77], [-4.72, 1.82, 31.93], [-2.79, 5.16, 6.86], [-2.8, 2.14, 6.88], [-0.93, 0.96, 8.48], [-0.93, 3.65, 9.47], [-2.79, 0.96, 10.45], [-2.79, 3.65, 11.44], [-0.93, 2.45, 13.03], [-0.93, 4.82, 13.07], [-2.79, 1.01, 16.28], [-2.79, 3.38, 16.31], [-0.93, 2.18, 17.91], [-0.93, 4.88, 18.88], [-2.79, 2.18, 19.87], [-2.79, 4.88, 20.85], [-0.93, 3.68, 22.45], [-0.93, 0.67, 22.48], [-2.79, 2.24, 25.69], [-2.79, 4.61, 25.72], [-0.93, 3.42, 27.32], [-0.91, 0.75, 28.32], [-2.79, 3.42, 29.28], [-2.8, 0.73, 30.25], [-0.91, 4.95, 31.84], [-1.07, 1.91, 31.98], [-17.68, 5.16, 6.86], [-17.69, 2.14, 6.88], [-15.83, 0.96, 8.48], [-15.82, 3.65, 9.47], [-17.69, 0.96, 10.45], [-17.68, 3.65, 11.44], [-15.82, 2.45, 13.03], [-15.82, 4.82, 13.07], [-17.68, 1.01, 16.28], [-17.68, 3.38, 16.31], [-15.82, 2.18, 17.91], [-15.82, 4.88, 18.88], [-17.68, 2.18, 19.87], [-17.68, 4.88, 20.85], [-15.82, 3.68, 22.45], [-15.82, 0.67, 22.48], [-17.68, 2.24, 25.69], [-17.68, 4.61, 25.72], [-15.82, 3.42, 27.32], [-15.83, 0.71, 28.32], [-17.7, 3.43, 29.29], [-17.66, 0.76, 30.33], [-15.85, 4.75, 31.86], [-15.83, 2.03, 31.84], [-0.73, 4.93, 54.26], [-17.79, 2.26, 54.58], [-17.79, 2.25, 52.86], [-16.39, 3.22, 52.29], [-17.65, 0.54, 52.29], [-14.69, 0.29, 52.29], [-16.24, 4.94, 51.83], [-0.73, 4.93, 50.09], [-16.25, 4.94, 50.1], [-16.24, 4.94, 48.37], [-14.69, 4.21, 47.92], [-17.65, 3.95, 47.92], [-16.39, 1.27, 47.91], [-17.79, 2.25, 47.46], [-0.73, 4.94, 45.73], [-17.8, 2.25, 45.73], [-17.79, 2.25, 44.0], [-16.39, 3.23, 43.55], [-17.65, 0.54, 43.56], [-14.69, 0.29, 43.55], [-16.24, 4.94, 43.1], [-0.73, 4.94, 41.37], [-16.25, 4.94, 41.37], [-16.24, 4.94, 39.64], [-14.69, 4.21, 39.19], [-17.65, 3.95, 39.19], [-16.39, 1.27, 39.18], [-17.79, 2.24, 38.73], [-0.68, 5.04, 36.89], [-17.74, 2.14, 37.01], [-17.76, 2.33, 35.27], [-16.45, 3.43, 34.95], [-17.58, 0.69, 34.69], [-14.69, 0.34, 34.89], [-16.21, 5.06, 34.47], [-14.69, 2.24, 54.26], [-13.14, 4.95, 54.58], [-13.14, 4.94, 52.86], [-11.73, 0.54, 52.29], [-13.0, 3.23, 52.29], [-10.03, 2.98, 52.29], [-11.59, 2.25, 51.83], [-14.69, 2.25, 50.09], [-11.59, 2.25, 50.1], [-11.59, 2.25, 48.37], [-10.04, 1.52, 47.92], [-12.99, 1.26, 47.92], [-11.73, 3.95, 47.91], [-13.14, 4.93, 47.46], [-14.69, 2.25, 45.73], [-13.14, 4.94, 45.73], [-13.14, 4.94, 44.0], [-11.74, 0.54, 43.55], [-13.0, 3.23, 43.56], [-10.04, 2.98, 43.55], [-11.59, 2.25, 43.1], [-14.69, 2.25, 41.37], [-11.59, 2.25, 41.37], [-11.59, 2.25, 39.64], [-10.04, 1.52, 39.19], [-12.99, 1.26, 39.19], [-11.73, 3.95, 39.18], [-13.15, 4.93, 38.74], [-14.7, 2.33, 36.89], [-13.17, 4.84, 37.02], [-13.15, 4.99, 35.29], [-11.77, 0.65, 35.02], [-12.95, 3.32, 34.8], [-10.05, 2.94, 34.76], [-11.61, 2.29, 34.55], [-10.04, 4.93, 54.26], [-8.48, 2.26, 54.58], [-8.48, 2.25, 52.86], [-7.08, 3.22, 52.29], [-8.34, 0.54, 52.29], [-5.38, 0.29, 52.29], [-6.93, 4.94, 51.83], [-10.03, 4.93, 50.09], [-6.94, 4.94, 50.1], [-6.93, 4.94, 48.37], [-5.38, 4.21, 47.92], [-8.34, 3.95, 47.92], [-7.08, 1.27, 47.91], [-8.49, 2.25, 47.46], [-10.04, 4.94, 45.73], [-8.49, 2.25, 45.73], [-8.49, 2.25, 44.0], [-7.08, 3.23, 43.55], [-8.34, 0.54, 43.56], [-5.38, 0.29, 43.55], [-6.94, 4.94, 43.1], [-10.04, 4.94, 41.37], [-6.94, 4.94, 41.37], [-6.93, 4.94, 39.64], [-5.38, 4.21, 39.19], [-8.34, 3.95, 39.19], [-7.08, 1.27, 39.18], [-8.49, 2.26, 38.73], [-10.09, 4.92, 36.94], [-8.53, 2.38, 37.01], [-8.52, 2.27, 35.28], [-7.12, 3.24, 34.82], [-8.3, 0.54, 35.04], [-5.44, 0.23, 34.85], [-6.99, 4.92, 34.62], [-5.38, 2.24, 54.26], [-3.83, 4.95, 54.58], [-3.83, 4.94, 52.86], [-2.42, 0.54, 52.29], [-3.69, 3.23, 52.29], [-0.72, 2.98, 52.29], [-2.28, 2.25, 51.83], [-5.38, 2.25, 50.09], [-2.28, 2.25, 50.1], [-2.28, 2.25, 48.37], [-0.73, 1.52, 47.92], [-3.68, 1.26, 47.92], [-2.43, 3.95, 47.91], [-3.83, 4.93, 47.46], [-5.38, 2.25, 45.73], [-3.84, 4.94, 45.73], [-3.83, 4.94, 44.0], [-2.43, 0.54, 43.55], [-3.69, 3.23, 43.56], [-0.73, 2.98, 43.55], [-2.28, 2.25, 43.1], [-5.38, 2.25, 41.37], [-2.28, 2.25, 41.37], [-2.28, 2.25, 39.64], [-0.73, 1.52, 39.19], [-3.68, 1.26, 39.19], [-2.43, 3.95, 39.18], [-3.83, 4.93, 38.71], [-5.4, 2.28, 36.88], [-3.87, 4.87, 36.98], [-3.84, 4.97, 35.23], [-2.5, 0.67, 34.91], [-3.6, 3.33, 34.69], [-0.74, 3.03, 35.01], [-2.23, 2.32, 34.56]], "relaxed_positions_A": [[-13.96, 5.16, 6.86], [-13.97, 2.14, 6.88], [-12.1, 0.96, 8.48], [-12.1, 3.65, 9.47], [-13.96, 0.96, 10.45], [-13.96, 3.65, 11.44], [-12.1, 2.45, 13.03], [-12.1, 4.82, 13.07], [-13.96, 1.01, 16.28], [-13.96, 3.38, 16.31], [-12.1, 2.18, 17.91], [-12.1, 4.88, 18.88], [-13.96, 2.18, 19.87], [-13.96, 4.88, 20.85], [-12.1, 3.68, 22.45], [-12.1, 0.67, 22.48], [-13.96, 2.24, 25.69], [-13.96, 4.61, 25.72], [-12.1, 3.42, 27.32], [-12.1, 0.74, 28.3], [-13.96, 3.42, 29.29], [-13.96, 0.74, 30.26], [-12.09, 4.91, 31.81], [-12.06, 1.89, 31.92], [-10.24, 5.16, 6.86], [-10.24, 2.14, 6.88], [-8.38, 0.96, 8.48], [-8.38, 3.65, 9.47], [-10.24, 0.96, 10.45], [-10.24, 3.65, 11.44], [-8.38, 2.45, 13.03], [-8.38, 4.82, 13.07], [-10.24, 1.01, 16.28], [-10.24, 3.38, 16.31], [-8.38, 2.18, 17.91], [-8.38, 4.88, 18.88], [-10.24, 2.18, 19.87], [-10.24, 4.88, 20.85], [-8.38, 3.68, 22.45], [-8.38, 0.67, 22.48], [-10.24, 2.24, 25.69], [-10.24, 4.61, 25.72], [-8.38, 3.42, 27.32], [-8.37, 0.72, 28.29], [-10.23, 3.41, 29.29], [-10.21, 0.71, 30.26], [-8.31, 4.94, 31.94], [-8.38, 1.92, 31.81], [-6.51, 5.16, 6.86], [-6.52, 2.14, 6.88], [-4.66, 0.96, 8.48], [-4.65, 3.65, 9.47], [-6.52, 0.96, 10.45], [-6.52, 3.65, 11.44], [-4.65, 2.45, 13.03], [-4.65, 4.82, 13.07], [-6.52, 1.01, 16.28], [-6.52, 3.38, 16.31], [-4.65, 2.18, 17.91], [-4.65, 4.88, 18.88], [-6.52, 2.18, 19.87], [-6.52, 4.88, 20.85], [-4.65, 3.68, 22.45], [-4.65, 0.67, 22.48], [-6.52, 2.24, 25.69], [-6.52, 4.61, 25.72], [-4.65, 3.42, 27.32], [-4.65, 0.73, 28.28], [-6.51, 3.41, 29.28], [-6.49, 0.72, 30.26], [-4.63, 4.86, 31.8], [-4.7, 1.84, 31.94], [-2.79, 5.16, 6.86], [-2.8, 2.14, 6.88], [-0.93, 0.96, 8.48], [-0.93, 3.65, 9.47], [-2.79, 0.96, 10.45], [-2.79, 3.65, 11.44], [-0.93, 2.45, 13.03], [-0.93, 4.82, 13.07], [-2.79, 1.01, 16.28], [-2.79, 3.38, 16.31], [-0.93, 2.18, 17.91], [-0.93, 4.88, 18.88], [-2.79, 2.18, 19.87], [-2.79, 4.88, 20.85], [-0.93, 3.68, 22.45], [-0.93, 0.67, 22.48], [-2.79, 2.24, 25.69], [-2.79, 4.61, 25.72], [-0.93, 3.42, 27.32], [-0.93, 0.74, 28.3], [-2.79, 3.41, 29.28], [-2.81, 0.72, 30.27], [-0.92, 4.93, 31.87], [-1.0, 1.91, 31.93], [-17.68, 5.16, 6.86], [-17.69, 2.14, 6.88], [-15.83, 0.96, 8.48], [-15.82, 3.65, 9.47], [-17.69, 0.96, 10.45], [-17.68, 3.65, 11.44], [-15.82, 2.45, 13.03], [-15.82, 4.82, 13.07], [-17.68, 1.01, 16.28], [-17.68, 3.38, 16.31], [-15.82, 2.18, 17.91], [-15.82, 4.88, 18.88], [-17.68, 2.18, 19.87], [-17.68, 4.88, 20.85], [-15.82, 3.68, 22.45], [-15.82, 0.67, 22.48], [-17.68, 2.24, 25.69], [-17.68, 4.61, 25.72], [-15.82, 3.42, 27.32], [-15.83, 0.71, 28.31], [-17.69, 3.42, 29.29], [-17.71, 0.75, 30.27], [-15.84, 4.94, 31.93], [-15.82, 1.94, 31.82], [-0.73, 4.94, 54.29], [-17.8, 2.27, 54.61], [-17.8, 2.26, 52.89], [-16.39, 3.23, 52.31], [-17.65, 0.55, 52.32], [-14.69, 0.29, 52.32], [-16.25, 4.94, 51.86], [-0.73, 4.94, 50.12], [-16.25, 4.95, 50.13], [-16.25, 4.94, 48.4], [-14.7, 4.21, 47.95], [-17.65, 3.96, 47.95], [-16.39, 1.27, 47.94], [-17.8, 2.25, 47.49], [-0.73, 4.94, 45.76], [-17.8, 2.26, 45.76], [-17.8, 2.25, 44.03], [-16.39, 3.24, 43.58], [-17.65, 0.54, 43.58], [-14.7, 0.29, 43.58], [-16.25, 4.94, 43.13], [-0.73, 4.94, 41.4], [-16.25, 4.95, 41.4], [-16.25, 4.94, 39.67], [-14.7, 4.21, 39.22], [-17.65, 3.96, 39.22], [-16.39, 1.27, 39.21], [-17.79, 2.25, 38.77], [-0.72, 5.02, 37.02], [-17.76, 2.12, 37.04], [-17.79, 2.32, 35.32], [-16.46, 3.42, 35.0], [-17.59, 0.71, 34.7], [-14.69, 0.34, 34.94], [-16.23, 5.06, 34.62], [-14.69, 2.25, 54.29], [-13.14, 4.95, 54.61], [-13.14, 4.94, 52.89], [-11.74, 0.54, 52.31], [-13.0, 3.24, 52.32], [-10.04, 2.98, 52.32], [-11.59, 2.25, 51.86], [-14.69, 2.25, 50.12], [-11.6, 2.26, 50.13], [-11.59, 2.25, 48.4], [-10.04, 1.52, 47.95], [-13.0, 1.27, 47.95], [-11.74, 3.96, 47.94], [-13.14, 4.94, 47.49], [-14.69, 2.25, 45.76], [-13.15, 4.94, 45.76], [-13.14, 4.94, 44.03], [-11.74, 0.55, 43.58], [-13.0, 3.23, 43.58], [-10.04, 2.98, 43.58], [-11.59, 2.25, 43.13], [-14.69, 2.25, 41.4], [-11.6, 2.26, 41.4], [-11.59, 2.25, 39.67], [-10.04, 1.52, 39.22], [-13.0, 1.27, 39.22], [-11.74, 3.96, 39.21], [-13.15, 4.94, 38.77], [-14.69, 2.32, 37.01], [-13.16, 4.86, 37.05], [-13.15, 4.99, 35.33], [-11.78, 0.65, 35.02], [-12.95, 3.33, 34.82], [-10.04, 2.95, 34.79], [-11.61, 2.3, 34.62], [-10.04, 4.94, 54.29], [-8.49, 2.27, 54.61], [-8.49, 2.26, 52.89], [-7.08, 3.23, 52.31], [-8.35, 0.55, 52.32], [-5.38, 0.29, 52.32], [-6.94, 4.94, 51.86], [-10.04, 4.94, 50.12], [-6.94, 4.95, 50.13], [-6.94, 4.94, 48.4], [-5.39, 4.21, 47.95], [-8.34, 3.96, 47.95], [-7.08, 1.27, 47.94], [-8.49, 2.25, 47.49], [-10.04, 4.94, 45.76], [-8.49, 2.26, 45.76], [-8.49, 2.25, 44.03], [-7.09, 3.24, 43.58], [-8.35, 0.54, 43.58], [-5.39, 0.29, 43.58], [-6.94, 4.94, 43.13], [-10.04, 4.94, 41.4], [-6.94, 4.95, 41.4], [-6.94, 4.94, 39.67], [-5.39, 4.21, 39.22], [-8.34, 3.96, 39.22], [-7.08, 1.27, 39.21], [-8.5, 2.26, 38.76], [-10.08, 4.93, 37.03], [-8.54, 2.36, 37.04], [-8.51, 2.27, 35.31], [-7.12, 3.25, 34.87], [-8.3, 0.55, 35.03], [-5.43, 0.26, 34.92], [-6.97, 4.93, 34.73], [-5.39, 2.25, 54.29], [-3.83, 4.95, 54.61], [-3.83, 4.94, 52.89], [-2.43, 0.54, 52.31], [-3.69, 3.24, 52.32], [-0.73, 2.98, 52.32], [-2.28, 2.25, 51.86], [-5.39, 2.25, 50.12], [-2.29, 2.26, 50.13], [-2.28, 2.25, 48.4], [-0.73, 1.52, 47.95], [-3.69, 1.27, 47.95], [-2.43, 3.96, 47.94], [-3.84, 4.94, 47.49], [-5.39, 2.25, 45.76], [-3.84, 4.94, 45.76], [-3.84, 4.94, 44.03], [-2.43, 0.55, 43.58], [-3.69, 3.23, 43.58], [-0.73, 2.98, 43.58], [-2.29, 2.25, 43.13], [-5.39, 2.25, 41.4], [-2.29, 2.26, 41.4], [-2.28, 2.25, 39.67], [-0.73, 1.52, 39.22], [-3.69, 1.27, 39.22], [-2.43, 3.96, 39.21], [-3.84, 4.94, 38.76], [-5.4, 2.28, 37.01], [-3.84, 4.9, 37.02], [-3.84, 4.99, 35.29], [-2.5, 0.67, 34.91], [-3.62, 3.34, 34.76], [-0.75, 3.03, 35.03], [-2.26, 2.34, 34.68]], "largest_force_eV_per_A": 0.077}, "notes_on_the_results": {"warnings": ["In the slab of BaAl₂O₄, the elements' potentials have shifted from the bulk's by amounts that differ by 0.35 eV, and their mean places its edges."]}, "run_times": ["structure search with the learned potential PET-MAD and D3 (260 atoms): 659 s on 16 vCPUs (AMD EPYC).", "r²SCAN+rVV10 potentials and edges of a bulk crystal in our DFT code, 2 runs (8 to 14 atoms): 6 s each on 16 vCPUs (AMD EPYC).", "HSE06 band edges of a bulk crystal in our DFT code, 2 runs (8 to 14 atoms): 11 to 15 s each on 16 vCPUs (AMD EPYC).", "r²SCAN+rVV10 relaxation of a slab in our DFT code, 7 runs (120 to 260 atoms): 139 to 6,150 s each on 16 vCPUs (AMD EPYC, Intel Xeon).", "r²SCAN+rVV10 single point of a slab in our DFT code, 5 runs (120 to 260 atoms): 178 to 1,701 s each on 16 vCPUs (AMD EPYC, Intel Xeon)."]}